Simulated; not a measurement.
{"material": "Pnma LaAsTe(001) on Pnnm OsSb₂(010)", "family": "junctions of semiconductors and insulators", "design": {"substrate": "OsSb2", "film": "LaAsTe", "fit": 1}, "method": "One abrupt interface between two stoichiometric slabs in vacuum, at 0 K, with the film strained to the substrate. Indices are on the axes of each space group's standard setting. Each crystal was relaxed beforehand in r²SCAN+rVV10 in VASP. The learned potential PET-MAD ranked its faces and endings, and with D3 chose the arrangement, and but for magnetic metals and some other magnets set the film's thinning and inner displacements and each slab's far face, which DFT holds as they are. r²SCAN+rVV10 in our DFT code (PAW, 480 eV, dipole correction) relaxed up to 6 Å on each side of the interface, and the same atoms of each slab alone, for up to three pairs of endings. The values are those of the pair with the highest work of separation less the cost of its two cuts, which is the potential's less what the bare slabs gain in DFT. Band edges are those of the unstrained bulk crystals in HSE06, plus any spin–orbit shift, lined up by the atoms' potentials in each slab's middle, and followed to the interface along any field there. The spin–orbit shifts of LaAsTe are HSE06's own, on that build. They're how far the whole zone's edges move, against the mean potential, when the coupling is turned on. The spin–orbit shifts of OsSb₂ are from r²SCAN in VASP.", "check_against_measurements": {"summary": "The valence offsets were compared with published measurements on 103 pairs, whatever face was measured, and the conduction offsets on 40, many of them derived from measured gaps. They were 0.91 and 0.93 eV off (root mean square). Half of the valence offsets were within 0.38 eV, but 19 missed by over 1 eV, and the worst by 3.9 eV. Sorted afterwards, those with a face that is said to be made neutral by a partly filled plane, or with a warning of a field, did no better than predicting no change, and those with a gap of over 6 eV were about 1.2 eV off. The work and the dipole are unchecked. About a fifth of the library was added after this comparison: most of its magnets, ordered alloys and semimetals, every crystal of over 24 atoms, and those with Pr, Nd or a noble gas.", "properties": {"valence offset": {"bar": "missed, with a mean error in a change of 0.92 eV, against a bar of 0.35 and 1.76 for predicting no change", "least_change_taken_as_resolved": "0.95 eV"}, "conduction offset": {"bar": "missed, with a mean error in a change of 0.70 eV, against a bar of 0.35 and 1.42 for predicting no change", "least_change_taken_as_resolved": "0.95 eV"}}}, "warnings": ["Nothing tests how far the two crystals would react in time, or whether this interface could be grown. Other faces, endings or oxygen contents can give very different values."], "caution": "Some of these results are doubtful; see the notes after them.", "substrate": {"formula": "OsSb2", "space_group": "Pnnm", "lattice_lengths_A": [5.95, 6.703, 3.226], "face": "(010)", "cells_in_the_ending": 1, "outer_planes_before_relaxing": "Sb, Os at 0.9 Å, Sb at 1.9 Å", "on_the_relaxed_bare_face": "each element's outermost atom lies at a depth of 0.0 Å for Sb and 1.2 Å for Os", "hse06_gap_eV": 0.88, "r2scan_rvv10_gap_without_spin_orbit_coupling_eV": 0.51, "spin_orbit_coupling_included": true, "bare_ionisation_energy_eV": 5.5, "bare_electron_affinity_eV": 4.62}, "film": {"formula": "LaAsTe", "space_group": "Pnma", "lattice_lengths_A": [7.898, 4.183, 10.36], "face": "(001)", "cells_in_the_ending": 1, "outer_planes_before_relaxing": "LaTe, As at 1.2 Å, As at 2.0 Å", "on_the_relaxed_bare_face": "each element's outermost atom lies at a depth of 0.0 Å for Te, 0.5 Å for La and 1.2 Å for As", "note": "The lattice lengths are the unstrained crystal's, and the bare levels the strained film's.", "hse06_gap_eV": 0.4, "r2scan_rvv10_gap_without_spin_orbit_coupling_eV": 0.27, "spin_orbit_coupling_included": true, "bare_ionisation_energy_eV": 4.04, "bare_electron_affinity_eV": 3.64}, "fit": "3 cells of LaAsTe(001) on 5 of OsSb₂(010), with [110] along [10-2], in 96.0 Å² and 195 atoms; the film is strained by −1.2% and −2.0% in the plane and +1.4% along its normal", "values": {"valence_offset_eV": 0.41, "conduction_offset_eV": -0.07, "work_of_separation_J_per_m2": 0.8, "shortest_distance_across_A": 2.85, "interface_dipole_eV": -1.05, "alignment": "between types I and II, as the two conduction edges are nearly level"}, "standard_errors": {}, "definitions": {"valence_offset_eV": "The film's valence edge less the substrate's.", "conduction_offset_eV": "The film's conduction edge less the substrate's.", "work_of_separation_J_per_m2": "The energy to part the interface into two relaxed slabs, with the film still strained.", "shortest_distance_across_A": "The shortest distance between an atom of the substrate and one of the film.", "interface_dipole_eV": "How far joining raises the film's levels against the substrate's, from where a common vacuum level puts them."}, "search": ["the learned potential PET-MAD, with D3's dispersion, relaxed 32 placings, and has a work of separation of 0.95 J/m² for this one", "OsSb₂ ends, before relaxing and in one cell of its face, in Sb, Os at 0.9 Å, Sb at 1.9 Å", "LaAsTe ends, before relaxing and in one cell of its face, in LaTe, As at 1.2 Å, As at 2.0 Å"], "other_endings": [], "bonding": "shortest distance across 2.85 Å (Te–Os, the film's atom first); contacts within 1.17 times their covalent radii and 0.7 Å of both atoms' shortest: Te–Os 3.1 per nm² at 2.85–2.97 Å, Te–Sb 2.1 per nm² at 2.87–2.97 Å, La–Sb 7.3 per nm² at 3.07–3.83 Å, La–Os 2.1 per nm² at 3.41–3.49 Å", "structure": {"cell_A": [[-6.451, 5.95, 0.0], [-9.677, -5.95, 0.0], [0.0, 0.0, 64.0]], "symbols": "Sb Os Sb Sb Os Sb Sb Os Sb Sb Os Sb Sb Os Sb Sb Os Sb Sb Os Sb Sb Os Sb Sb Os Sb Sb Os Sb Sb Os Sb Sb Os Sb Sb Os Sb Sb Os Sb Sb Os Sb Sb Os Sb Sb Os Sb Sb Os Sb Sb Os Sb Sb Os Sb Sb Os Sb Sb Os Sb Sb Os Sb Sb Os Sb Sb Os Sb Sb Os Sb Sb Os Sb Sb Os Sb Sb Os Sb Sb Os Sb Sb Os Sb Sb Os Sb Sb Os Sb Sb Os Sb Sb Os Sb La Te As As Te La La Te As As Te La La Te As As Te La La Te As As Te La La Te As As Te La La Te As As Te La La Te As As Te La La Te As As Te La La Te As As Te La La Te As As Te La La Te As As Te La La Te As As Te La La Te As As Te La La Te As As Te La La Te As As Te La", "substrate_atoms": 105, "positions_from_the_learned_potential_A": [[-4.84, -1.8, 7.61], [-12.9, -0.09, 8.85], [-11.29, 1.9, 9.57], [-6.45, -1.1, 11.15], [-11.29, 2.96, 12.05], [-12.9, 1.08, 13.0], [-4.84, -1.9, 14.46], [-12.9, -0.0, 15.41], [-11.29, 1.9, 16.35], [-6.45, -1.08, 17.81], [-11.29, 2.98, 18.76], [-12.9, 1.08, 19.71], [-4.84, -1.9, 21.16], [-12.9, -0.0, 22.11], [-11.29, 1.9, 23.06], [-6.45, -1.08, 24.51], [-11.29, 2.97, 25.49], [-12.9, 1.06, 26.42], [-4.81, -1.87, 27.89], [-12.96, -0.03, 28.86], [-11.28, 1.8, 29.7], [-8.07, 4.15, 7.61], [-9.68, -0.09, 8.85], [-8.07, 1.9, 9.57], [-3.23, -1.1, 11.15], [-8.07, 2.96, 12.05], [-9.68, 1.08, 13.0], [-8.06, 4.05, 14.46], [-9.68, -0.0, 15.41], [-8.06, 1.9, 16.35], [-3.23, -1.08, 17.81], [-8.06, 2.98, 18.76], [-9.68, 1.08, 19.71], [-8.06, 4.05, 21.16], [-9.68, -0.0, 22.11], [-8.06, 1.9, 23.06], [-3.23, -1.08, 24.51], [-8.07, 2.99, 25.49], [-9.67, 1.08, 26.41], [-8.1, 4.12, 27.93], [-9.64, 0.01, 28.78], [-8.09, 1.88, 29.8], [-4.84, 4.15, 7.61], [-6.45, -0.09, 8.85], [-4.84, 1.9, 9.57], [-6.45, 4.85, 11.15], [-4.84, 2.96, 12.05], [-6.45, 1.08, 13.0], [-4.84, 4.05, 14.46], [-6.45, -0.0, 15.41], [-4.84, 1.9, 16.35], [-6.45, 4.87, 17.81], [-4.84, 2.98, 18.76], [-6.45, 1.08, 19.71], [-4.84, 4.05, 21.16], [-6.45, -0.0, 22.11], [-4.84, 1.9, 23.06], [-6.45, 4.87, 24.51], [-4.84, 2.99, 25.43], [-6.45, 1.09, 26.41], [-4.88, 4.2, 27.7], [-6.35, 0.03, 28.83], [-4.86, 2.15, 29.51], [-11.29, -1.8, 7.61], [-3.23, -0.09, 8.85], [-11.29, -4.05, 9.57], [-12.9, -1.1, 11.15], [-11.29, -2.99, 12.05], [-3.23, 1.08, 13.0], [-11.29, -1.9, 14.46], [-3.23, -0.0, 15.41], [-11.29, -4.05, 16.35], [-12.9, -1.08, 17.81], [-11.29, -2.98, 18.76], [-3.23, 1.08, 19.71], [-11.29, -1.9, 21.16], [-3.23, -0.0, 22.11], [-11.29, -4.05, 23.06], [-12.9, -1.08, 24.51], [-11.29, -2.95, 25.49], [-3.22, 1.09, 26.41], [-11.26, -1.91, 27.97], [-3.31, 0.12, 28.82], [-11.26, -4.16, 29.93], [-8.07, -1.8, 7.61], [-6.45, 5.86, 8.85], [-8.07, -4.05, 9.57], [-9.68, -1.1, 11.15], [-8.07, -2.99, 12.05], [-9.68, -4.87, 13.0], [-8.06, -1.9, 14.46], [0.0, 0.0, 15.41], [-8.06, -4.05, 16.35], [-9.68, -1.08, 17.81], [-8.06, -2.98, 18.76], [-9.68, -4.87, 19.71], [-8.06, -1.9, 21.16], [0.0, 0.0, 22.11], [-8.06, -4.05, 23.06], [-9.68, -1.08, 24.51], [-8.05, -2.96, 25.45], [-9.69, -4.85, 26.38], [-8.03, -1.74, 27.76], [-9.68, -5.89, 28.73], [-8.09, -3.93, 29.48], [-3.8, -0.02, 55.81], [-6.48, -1.43, 56.39], [-8.41, 1.18, 55.13], [-9.12, 3.5, 54.2], [-4.64, 0.2, 52.83], [-7.51, -1.17, 53.05], [-3.69, -2.19, 50.94], [-8.28, 1.15, 50.91], [-6.42, -1.41, 49.74], [-4.58, 0.13, 48.91], [-9.16, 3.52, 47.74], [-7.31, 0.91, 47.7], [-3.55, -0.08, 45.69], [-6.48, -1.44, 45.66], [-8.34, 1.12, 44.49], [-9.11, 3.55, 43.66], [-4.52, 0.16, 42.49], [-7.45, -1.2, 42.45], [-3.69, -2.19, 40.44], [-8.28, 1.15, 40.41], [-6.42, -1.41, 39.23], [-4.58, 0.13, 38.41], [-9.16, 3.52, 37.24], [-7.31, 0.91, 37.2], [-3.57, -0.12, 35.23], [-6.54, -1.41, 35.06], [-8.38, 1.18, 33.9], [-9.09, 3.57, 33.14], [-4.74, -0.33, 31.17], [-7.93, -1.11, 31.48], [-12.4, -2.01, 55.81], [-5.4, 2.54, 56.39], [-7.33, 5.15, 55.13], [-11.27, -4.44, 54.2], [-13.24, -1.79, 52.83], [-6.43, 2.8, 53.05], [-2.61, 1.78, 50.94], [-7.21, 5.12, 50.91], [-5.34, 2.56, 49.74], [-13.18, -1.86, 48.91], [-11.32, -4.41, 47.74], [-6.24, 4.88, 47.7], [-12.15, -2.07, 45.69], [-5.4, 2.53, 45.66], [-7.27, 5.08, 44.49], [-11.26, -4.39, 43.66], [-13.12, -1.82, 42.49], [-6.37, 2.77, 42.45], [-2.61, 1.78, 40.44], [-7.21, 5.12, 40.41], [-5.34, 2.56, 39.23], [-13.18, -1.86, 38.41], [-11.32, -4.41, 37.24], [-6.24, 4.88, 37.2], [-12.14, -2.06, 35.19], [-5.33, 2.5, 35.24], [-7.33, 5.14, 34.02], [-1.75, 1.47, 33.13], [-13.06, -1.49, 31.36], [-6.27, 2.77, 32.23], [-11.33, 1.96, 55.81], [-14.0, 0.55, 56.39], [-9.48, -2.79, 55.13], [-10.19, -0.47, 54.2], [-12.17, 2.18, 52.83], [-8.58, -5.14, 53.05], [-11.21, -0.2, 50.94], [-9.36, -2.81, 50.91], [-13.94, 0.58, 49.74], [-12.11, 2.11, 48.91], [-10.24, -0.45, 47.74], [-8.39, -3.06, 47.7], [-11.07, 1.9, 45.69], [-14.01, 0.54, 45.66], [-9.42, -2.85, 44.49], [-10.18, -0.42, 43.66], [-12.05, 2.14, 42.49], [-8.52, -5.16, 42.45], [-11.21, -0.2, 40.44], [-9.36, -2.81, 40.41], [-13.94, 0.58, 39.23], [-12.11, 2.11, 38.41], [-10.24, -0.45, 37.24], [-8.39, -3.06, 37.2], [-11.04, 1.9, 35.21], [-13.96, 0.53, 35.23], [-9.55, -2.72, 33.83], [-10.36, -0.43, 33.06], [-5.83, -3.52, 32.29], [-8.6, -5.18, 32.19]], "relaxed_positions_A": [[-4.84, -1.8, 7.61], [-12.9, -0.09, 8.85], [-11.29, 1.9, 9.57], [-6.45, -1.1, 11.15], [-11.29, 2.96, 12.05], [-12.9, 1.08, 13.0], [-4.84, -1.9, 14.46], [-12.9, 0.0, 15.41], [-11.29, 1.9, 16.35], [-6.45, -1.08, 17.81], [-11.29, 2.98, 18.76], [-12.9, 1.08, 19.71], [-4.84, -1.9, 21.16], [-12.9, 0.0, 22.11], [-11.29, 1.9, 23.06], [-6.45, -1.08, 24.51], [-11.28, 2.96, 25.49], [-12.89, 1.07, 26.42], [-4.81, -1.87, 27.89], [-12.91, -0.02, 28.81], [-11.28, 1.78, 29.75], [-8.07, 4.15, 7.61], [-9.68, -0.09, 8.85], [-8.07, 1.9, 9.57], [-3.23, -1.1, 11.15], [-8.07, 2.96, 12.05], [-9.68, 1.08, 13.0], [-8.06, 4.05, 14.46], [-9.68, 0.0, 15.41], [-8.06, 1.9, 16.35], [-3.23, -1.08, 17.81], [-8.06, 2.98, 18.76], [-9.68, 1.08, 19.71], [-8.06, 4.05, 21.16], [-9.68, 0.0, 22.11], [-8.06, 1.9, 23.06], [-3.23, -1.08, 24.51], [-8.08, 2.98, 25.48], [-9.66, 1.07, 26.43], [-8.1, 4.09, 27.91], [-9.64, 0.0, 28.78], [-8.06, 1.84, 29.83], [-4.84, 4.15, 7.61], [-6.45, -0.09, 8.85], [-4.84, 1.9, 9.57], [-6.45, 4.85, 11.15], [-4.84, 2.96, 12.05], [-6.45, 1.08, 13.0], [-4.84, 4.05, 14.46], [-6.45, 0.0, 15.41], [-4.84, 1.9, 16.35], [-6.45, 4.87, 17.81], [-4.84, 2.98, 18.76], [-6.45, 1.08, 19.71], [-4.84, 4.05, 21.16], [-6.45, 0.0, 22.11], [-4.84, 1.9, 23.06], [-6.45, 4.87, 24.51], [-4.84, 2.99, 25.43], [-6.45, 1.1, 26.4], [-4.87, 4.19, 27.72], [-6.37, 0.03, 28.78], [-4.87, 2.12, 29.56], [-11.29, -1.8, 7.61], [-3.23, -0.09, 8.85], [-11.29, -4.05, 9.57], [-12.9, -1.1, 11.15], [-11.29, -2.99, 12.05], [-3.23, 1.08, 13.0], [-11.29, -1.9, 14.46], [-3.23, 0.0, 15.41], [-11.29, -4.05, 16.35], [-12.9, -1.08, 17.81], [-11.29, -2.98, 18.76], [-3.23, 1.08, 19.71], [-11.29, -1.9, 21.16], [-3.23, 0.0, 22.11], [-11.29, -4.05, 23.06], [-12.9, -1.08, 24.51], [-11.29, -2.96, 25.48], [-3.22, 1.1, 26.41], [-11.26, -1.94, 27.97], [-3.3, 0.13, 28.79], [-11.24, -4.15, 29.96], [-8.07, -1.8, 7.61], [-6.45, 5.86, 8.85], [-8.07, -4.05, 9.57], [-9.68, -1.1, 11.15], [-8.07, -2.99, 12.05], [-9.68, -4.87, 13.0], [-8.06, -1.9, 14.46], [0.0, 0.0, 15.41], [-8.06, -4.05, 16.35], [-9.68, -1.08, 17.81], [-8.06, -2.98, 18.76], [-9.68, -4.87, 19.71], [-8.06, -1.9, 21.16], [0.0, 0.0, 22.11], [-8.06, -4.05, 23.06], [-9.68, -1.08, 24.51], [-8.05, -2.97, 25.45], [-9.68, -4.85, 26.37], [-8.02, -1.79, 27.79], [-9.72, -5.9, 28.69], [-8.1, -3.98, 29.53], [-3.8, -0.03, 55.93], [-6.47, -1.44, 56.51], [-8.4, 1.17, 55.25], [-9.11, 3.49, 54.32], [-4.64, 0.19, 52.96], [-7.5, -1.18, 53.18], [-3.68, -2.2, 51.07], [-8.28, 1.14, 51.03], [-6.41, -1.42, 49.86], [-4.58, 0.12, 49.03], [-9.16, 3.51, 47.86], [-7.31, 0.9, 47.83], [-3.54, -0.09, 45.82], [-6.47, -1.45, 45.78], [-8.34, 1.11, 44.61], [-9.1, 3.54, 43.78], [-4.52, 0.15, 42.61], [-7.44, -1.21, 42.58], [-3.68, -2.2, 40.57], [-8.28, 1.14, 40.53], [-6.41, -1.42, 39.36], [-4.58, 0.12, 38.53], [-9.16, 3.51, 37.36], [-7.31, 0.9, 37.33], [-3.58, -0.14, 35.38], [-6.56, -1.42, 35.17], [-8.38, 1.17, 34.03], [-9.12, 3.56, 33.24], [-4.77, -0.37, 31.18], [-7.9, -1.18, 31.57], [-12.4, -2.02, 55.93], [-5.4, 2.53, 56.51], [-7.33, 5.14, 55.25], [-11.27, -4.45, 54.32], [-13.24, -1.8, 52.96], [-6.43, 2.79, 53.18], [-2.61, 1.77, 51.07], [-7.2, 5.11, 51.03], [-5.34, 2.55, 49.86], [-13.18, -1.87, 49.03], [-11.31, -4.42, 47.86], [-6.23, 4.87, 47.83], [-12.15, -2.08, 45.82], [-5.4, 2.52, 45.78], [-7.27, 5.08, 44.61], [-11.25, -4.4, 43.78], [-13.12, -1.83, 42.61], [-6.37, 2.76, 42.58], [-2.61, 1.77, 40.57], [-7.2, 5.11, 40.53], [-5.34, 2.55, 39.36], [-13.18, -1.87, 38.53], [-11.31, -4.42, 37.36], [-6.23, 4.87, 37.33], [-12.15, -2.06, 35.34], [-5.33, 2.49, 35.35], [-7.34, 5.1, 34.19], [-1.73, 1.47, 33.34], [-13.11, -1.44, 31.4], [-6.24, 2.74, 32.31], [-11.32, 1.95, 55.93], [-14.0, 0.54, 56.51], [-9.48, -2.8, 55.25], [-10.19, -0.48, 54.32], [-12.16, 2.17, 52.96], [-8.58, -5.15, 53.18], [-11.21, -0.21, 51.07], [-9.35, -2.82, 51.03], [-13.94, 0.57, 49.86], [-12.1, 2.1, 49.03], [-10.24, -0.46, 47.86], [-8.38, -3.07, 47.83], [-11.07, 1.89, 45.82], [-14.0, 0.53, 45.78], [-9.42, -2.86, 44.61], [-10.18, -0.43, 43.78], [-12.04, 2.13, 42.61], [-8.52, -5.17, 42.58], [-11.21, -0.21, 40.57], [-9.35, -2.82, 40.53], [-13.94, 0.57, 39.36], [-12.1, 2.1, 38.53], [-10.24, -0.46, 37.36], [-8.38, -3.07, 37.33], [-11.06, 1.9, 35.34], [-13.97, 0.53, 35.34], [-9.53, -2.73, 34.02], [-10.34, -0.41, 33.19], [-5.83, -3.59, 32.37], [-8.64, -5.17, 32.31]], "largest_force_eV_per_A": 0.06}, "notes_on_the_results": {"warnings": ["Alone, the slab of OsSb₂ has states deep in its gap, as a face that isn't fully reconstructed does. Its bare levels, the dipole and the work may therefore be far from a real surface's, and so may the line-up where the crystals hardly bond.", "The slab of LaAsTe carries a field, by which its levels are put 0.14 eV lower at the interface than in its middle. The values are less sure for that.", "The joined cell has next to no gap in r²SCAN, so the offsets depend on how the states there are filled.", "The comparison with measurements had no search of the whole zone, and took every spin–orbit shift from r²SCAN, so it doesn't test how the edges of LaAsTe are found here."]}, "run_times": ["structure search with the learned potential PET-MAD and D3 (195 atoms): 238 s on 16 vCPUs (AMD EPYC).", "r²SCAN+rVV10 potentials and edges of a bulk crystal in our DFT code, 2 runs (6 to 12 atoms): 4 to 10 s each on 16 vCPUs (AMD EPYC, Intel Xeon).", "HSE06 band edges of a bulk crystal in our DFT code, 2 runs (6 to 12 atoms): 11 to 24 s each on 16 vCPUs (AMD EPYC).", "r²SCAN+rVV10 relaxation of a slab in our DFT code, 3 runs (90 to 195 atoms): 174 to 1,578 s each on 16 vCPUs (AMD EPYC, Intel Xeon).", "r²SCAN+rVV10 single point of a slab in our DFT code, 3 runs (90 to 195 atoms): 59 to 727 s each on 16 vCPUs (AMD EPYC, Intel Xeon).", "HSE06 band edges of OsSb₂, at listed points and over the zone, in our DFT code (6 atoms): 17 s on 16 vCPUs (AMD EPYC).", "HSE06 band edges of LaAsTe, at listed points and over the zone, in our DFT code (12 atoms): 36 s on 16 vCPUs (AMD EPYC).", "HSE06 band edges of LaAsTe over the zone, without and with spin–orbit coupling, each started from r²SCAN, in our DFT code (12 atoms): 912 s on 16 vCPUs (Intel Xeon)."]}